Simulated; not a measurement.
{"material": "Fm-3m TiC(100) on P4₃2₁2 ZnP₂(001)", "family": "metals on semiconductors and insulators", "design": {"substrate": "ZnP2", "film": "TiC", "fit": 1}, "method": "One abrupt interface between two stoichiometric slabs in vacuum, at 0 K, with the film strained to the substrate. Indices are on the axes of each space group's standard setting. Each crystal was relaxed beforehand in r²SCAN+rVV10 in VASP. The learned potential PET-MAD ranked its faces and endings, and with D3 chose the arrangement, and but for magnetic metals and some other magnets set the film's thinning and inner displacements and each slab's far face, which DFT holds as they are. r²SCAN+rVV10 in our DFT code (PAW, 480 eV, dipole correction) relaxed up to 6 Å on each side of the interface, and the same atoms of each slab alone, for up to three pairs of endings. The values are those of the pair with the highest work of separation less the cost of its two cuts, which is the potential's less what the bare slabs gain in DFT. Band edges are those of the unstrained bulk crystals in HSE06, plus any spin–orbit shift from r²SCAN in VASP, lined up by the atoms' potentials in each slab's middle, and followed to the interface along any field there.", "check_against_measurements": {"summary": "The barriers were compared with published measurements on 249 pairs, whatever face was measured and with a pair's two barriers related by its measured gap, and were 0.45 eV off for electrons and 0.53 for holes (root mean square), with the largest misses on wide gaps. Their differences between two substrates under one metal beat predicting none, though for electrons only narrowly without the gaps of over 5 eV, but those between two metals on one substrate didn't: they were 0.44 eV off against 0.38, though 70% of those measured at 0.2 eV or more had the right sign. The works were compared with those of 62 pairs, mostly from liquid drops on ceramics or glass and then raised by 28% (the median by which the solid metals' calculated surface energies exceed their liquids' measured surface tensions), and were 0.76 J/m² too high on average, most of all on nitrides, SiC and diamond, and their differences were worse than predicting none (1.04 against 0.54 J/m²). The dipole is unchecked. Where two metals' barriers were calculated to differ by 0.65 eV or more, the measured difference was typically a third of that, so a ranking of metals is the calculation's, and may not hold in real contacts. The 25 electron barriers that were calculated at 0.6 eV or less, with 1.5 eV or more for holes, were 0.5 eV too low on average. About a fifth of the library was added after this comparison: most of its magnets, ordered alloys and semimetals, every crystal of over 24 atoms, and those with Pr, Nd or a noble gas. Eleven electron barriers with those metals, seven of them Cr's, were then 0.77 eV off, or 0.43 without Cr on BN, which was 2.2 eV too low. Three more were stopped unfinished.", "properties": {"electron barrier": {"bar": "missed, with an error in a change of substrate of 0.63 eV, against a bar of 0.40 and 1.31 for predicting no change", "least_change_taken_as_resolved": "0.65 eV"}, "hole barrier": {"bar": "missed, with an error in a change of substrate of 0.80 eV, against a bar of 0.40 and 1.71 for predicting no change", "least_change_taken_as_resolved": "0.8 eV"}}, "failed": {"a barrier's change between two metals on one substrate": "an error of 0.44 eV, against a bar of 0.40 and 0.38 for predicting no change", "work of separation": "an error in a change of 1.04 J/m², against a bar of 0.45 and 0.54 for predicting no change"}}, "warnings": ["Nothing tests how far the two crystals would react in time, or whether this interface could be grown. Other faces, endings or oxygen contents can give very different values."], "caution": "Some of these results are doubtful; see the notes after them.", "substrate": {"formula": "ZnP2", "space_group": "P4_32_12", "lattice_lengths_A": [5.037, 5.037, 18.366], "face": "(001)", "cells_in_the_ending": 1, "outer_planes_before_relaxing": "ZnP, P₂ at 1.4 Å, ZnP at 2.7 Å", "on_the_relaxed_bare_face": "each element's outermost atom lies at a depth of 0.0 Å for P and 0.4 Å for Zn", "hse06_gap_eV": 2.12, "r2scan_rvv10_gap_without_spin_orbit_coupling_eV": 1.59, "spin_orbit_coupling_included": true, "bare_ionisation_energy_eV": 5.4, "bare_electron_affinity_eV": 3.27}, "film": {"formula": "TiC", "space_group": "Fm-3m", "lattice_lengths_A": [4.326, 4.326, 4.326], "face": "(100)", "cells_in_the_ending": 1, "outer_planes_before_relaxing": "TiC, TiC at 2.2 Å", "on_the_relaxed_bare_face": "each element's outermost atom lies at a depth of 0.0 Å for C and 0.1 Å for Ti", "note": "The lattice lengths are the unstrained crystal's, and the bare levels the strained film's.", "bare_work_function_eV": 4.68}, "fit": "5 cells of TiC(100) on 2 of ZnP₂(001), with [031] along [110], in 50.7 Å² and 108 atoms; the film is strained by +4.1% and +4.1% in the plane and −1.7% along its normal", "values": {"electron_barrier_eV": 0.97, "hole_barrier_eV": 1.15, "work_of_separation_J_per_m2": 1.29, "shortest_distance_across_A": 1.78, "interface_dipole_eV": 0.44}, "standard_errors": {}, "definitions": {"electron_barrier_eV": "The substrate's conduction edge less the Fermi level.", "hole_barrier_eV": "The Fermi level less the substrate's valence edge.", "work_of_separation_J_per_m2": "The energy to part the interface into two relaxed slabs, with the film still strained.", "shortest_distance_across_A": "The shortest distance between an atom of the substrate and one of the film.", "interface_dipole_eV": "How far joining raises the film's levels against the substrate's, from where a common vacuum level puts them."}, "search": ["the learned potential PET-MAD, with D3's dispersion, relaxed 32 placings, and has a work of separation of 1.59 J/m² for this one", "ZnP₂ ends, before relaxing and in one cell of its face, in ZnP, P₂ at 1.4 Å, ZnP at 2.7 Å", "TiC ends, before relaxing and in one cell of its face, in TiC, TiC at 2.2 Å"], "other_endings": [], "bonding": "shortest distance across 1.78 Å (C–P, the film's atom first); contacts within 1.17 times their covalent radii and 0.7 Å of both atoms' shortest: C–P 2.0 per nm² at 1.78 Å, C–Zn 3.9 per nm² at 2.05–2.19 Å, Ti–P 2.0 per nm² at 2.51 Å, Ti–Zn 3.9 per nm² at 2.63–2.75 Å", "structure": {"cell_A": [[5.037, 5.037, 0.0], [-5.037, 5.037, 0.0], [0.0, 0.0, 43.2]], "symbols": "Zn P P P P Zn Zn P P P P Zn Zn P P P P Zn Zn P P P P Zn Zn P P P P Zn Zn P P P P Zn Zn P P P P Zn Zn P P P P Zn Ti C Ti C Ti C Ti C Ti C Ti C Ti C Ti C Ti C Ti C Ti C Ti C Ti C Ti C Ti C Ti C Ti C Ti C Ti C Ti C Ti C Ti C Ti C Ti C Ti C Ti C Ti C Ti C Ti C Ti C", "substrate_atoms": 48, "positions_from_the_learned_potential_A": [[2.03, 4.4, 7.46], [-1.41, 6.05, 7.05], [-2.4, 7.43, 8.4], [0.03, 0.04, 8.44], [0.97, 1.59, 9.64], [-0.7, 8.3, 9.79], [-3.29, 5.72, 11.64], [3.43, 4.04, 11.8], [-0.04, 9.98, 12.99], [-2.48, 7.46, 13.02], [-0.91, 6.56, 14.22], [0.77, 3.2, 14.37], [-1.84, 5.81, 16.23], [1.52, 4.12, 16.39], [2.42, 2.56, 17.58], [4.94, 5.0, 17.62], [-0.97, 8.47, 18.82], [0.67, 1.72, 18.97], [3.39, 4.32, 20.89], [-3.54, 5.93, 21.0], [-0.03, 0.16, 22.42], [-2.41, 7.46, 22.11], [1.06, 3.5, 23.11], [-0.68, 6.32, 23.47], [-3.0, 4.4, 7.46], [3.63, 6.05, 7.05], [2.63, 7.43, 8.4], [0.03, 5.07, 8.44], [0.97, 6.63, 9.64], [-0.7, 3.27, 9.79], [1.74, 5.72, 11.64], [-1.61, 4.04, 11.8], [-0.04, 4.94, 12.99], [2.56, 7.46, 13.02], [-0.91, 1.52, 14.22], [0.77, 8.24, 14.37], [3.2, 5.81, 16.23], [-3.52, 4.12, 16.39], [2.42, 7.6, 17.58], [-0.1, 5.0, 17.62], [-1.01, 3.4, 18.8], [0.7, 6.8, 18.93], [-1.88, 4.3, 20.75], [1.72, 6.08, 20.9], [0.14, 4.95, 21.83], [2.35, 7.71, 22.28], [0.66, 8.44, 23.6], [-0.81, 2.19, 23.55], [0.99, 8.68, 36.06], [-0.02, 0.62, 36.15], [-0.02, 0.62, 34.01], [0.99, 8.68, 34.02], [0.99, 8.68, 31.9], [-0.02, 0.62, 31.9], [-0.02, 0.63, 29.78], [0.99, 8.68, 29.75], [0.99, 8.67, 27.67], [-0.0, 0.61, 27.64], [-0.02, 0.63, 25.65], [1.05, 8.71, 25.3], [-1.03, 2.64, 36.06], [-2.03, 4.65, 36.15], [-2.03, 4.65, 34.01], [-1.03, 2.64, 34.02], [-1.03, 2.64, 31.9], [-2.03, 4.65, 31.9], [-2.03, 4.65, 29.78], [-1.03, 2.64, 29.77], [-1.01, 2.65, 27.66], [-2.03, 4.65, 27.62], [-2.0, 4.73, 25.62], [-1.03, 2.57, 25.53], [-0.02, 5.66, 36.06], [-1.03, 7.67, 36.15], [-1.02, 7.68, 34.01], [-0.02, 5.66, 34.02], [-0.02, 5.66, 31.9], [-1.02, 7.67, 31.9], [-1.02, 7.67, 29.78], [-0.03, 5.66, 29.76], [-0.02, 5.67, 27.65], [-1.02, 7.69, 27.64], [-1.13, 7.71, 25.65], [-0.07, 5.69, 25.42], [3.0, 4.65, 36.06], [2.0, 6.67, 36.15], [2.0, 6.67, 34.01], [3.0, 4.65, 34.02], [3.0, 4.65, 31.9], [2.0, 6.67, 31.9], [2.0, 6.67, 29.78], [3.0, 4.66, 29.77], [2.99, 4.65, 27.7], [1.98, 6.67, 27.61], [2.06, 6.57, 25.61], [3.02, 4.65, 25.55], [-3.04, 6.67, 36.06], [0.99, 3.64, 36.15], [0.99, 3.65, 34.01], [-3.04, 6.67, 34.02], [-3.04, 6.67, 31.9], [0.99, 3.64, 31.9], [0.98, 3.65, 29.78], [-3.04, 6.67, 29.77], [-3.06, 6.68, 27.69], [0.97, 3.65, 27.66], [1.01, 3.62, 25.59], [-3.04, 6.69, 25.55]], "relaxed_positions_A": [[2.03, 4.4, 7.46], [-1.41, 6.05, 7.05], [-2.4, 7.43, 8.4], [0.03, 0.04, 8.44], [0.97, 1.59, 9.64], [-0.7, 8.3, 9.79], [-3.29, 5.72, 11.64], [3.43, 4.04, 11.8], [-0.04, 9.98, 12.99], [-2.48, 7.46, 13.02], [-0.91, 6.56, 14.22], [0.77, 3.2, 14.37], [-1.84, 5.81, 16.23], [1.52, 4.12, 16.39], [2.42, 2.56, 17.58], [4.94, 5.0, 17.62], [-0.99, 8.48, 18.83], [0.67, 1.73, 18.97], [3.37, 4.33, 20.9], [-3.55, 5.92, 21.0], [-0.04, 0.16, 22.42], [-2.43, 7.45, 22.1], [1.1, 3.52, 23.14], [-0.72, 6.34, 23.5], [-3.0, 4.4, 7.46], [3.63, 6.05, 7.05], [2.63, 7.43, 8.4], [0.03, 5.07, 8.44], [0.97, 6.63, 9.64], [-0.7, 3.27, 9.79], [1.74, 5.72, 11.64], [-1.61, 4.04, 11.8], [-0.04, 4.94, 12.99], [2.56, 7.46, 13.02], [-0.91, 1.52, 14.22], [0.77, 8.24, 14.37], [3.2, 5.81, 16.23], [-3.52, 4.12, 16.39], [2.42, 7.6, 17.58], [-0.1, 5.0, 17.62], [-1.01, 3.42, 18.81], [0.69, 6.81, 18.94], [-1.89, 4.27, 20.79], [1.68, 6.1, 20.92], [0.12, 4.95, 21.87], [2.35, 7.67, 22.33], [0.65, 8.45, 23.64], [-0.77, 2.17, 23.57], [1.01, 8.7, 36.13], [0.01, 0.64, 36.21], [0.01, 0.64, 34.08], [1.01, 8.7, 34.09], [1.01, 8.7, 31.96], [0.01, 0.64, 31.97], [-0.0, 0.64, 29.85], [1.02, 8.69, 29.8], [1.02, 8.68, 27.75], [0.03, 0.63, 27.7], [-0.0, 0.63, 25.71], [1.08, 8.74, 25.35], [-1.0, 2.65, 36.13], [-2.01, 4.67, 36.21], [-2.01, 4.67, 34.08], [-1.0, 2.65, 34.09], [-1.0, 2.65, 31.96], [-2.01, 4.67, 31.97], [-2.0, 4.67, 29.85], [-1.0, 2.64, 29.82], [-0.99, 2.67, 27.72], [-2.01, 4.67, 27.67], [-1.99, 4.74, 25.68], [-0.99, 2.57, 25.57], [0.01, 5.68, 36.13], [-1.0, 7.69, 36.21], [-1.0, 7.69, 34.08], [0.01, 5.67, 34.09], [0.01, 5.68, 31.96], [-1.0, 7.69, 31.97], [-1.0, 7.68, 29.85], [-0.0, 5.68, 29.81], [0.02, 5.68, 27.73], [-0.98, 7.7, 27.71], [-1.07, 7.72, 25.71], [-0.05, 5.68, 25.47], [3.03, 4.67, 36.13], [2.02, 6.68, 36.21], [2.02, 6.68, 34.08], [3.03, 4.67, 34.09], [3.03, 4.67, 31.96], [2.02, 6.68, 31.97], [2.03, 6.68, 29.85], [3.03, 4.68, 29.83], [3.02, 4.66, 27.75], [2.01, 6.69, 27.67], [2.1, 6.61, 25.66], [3.05, 4.69, 25.62], [-3.01, 6.68, 36.13], [1.01, 3.66, 36.21], [1.02, 3.66, 34.08], [-3.02, 6.68, 34.09], [-3.02, 6.68, 31.96], [1.02, 3.66, 31.97], [1.01, 3.66, 29.85], [-3.01, 6.68, 29.83], [-3.03, 6.69, 27.75], [1.01, 3.67, 27.71], [1.04, 3.64, 25.65], [-2.98, 6.71, 25.6]], "largest_force_eV_per_A": 0.018}, "notes_on_the_results": {"known_limit": "Against measurements of liquid metals on crystals with a gap, this method's works of separation did worse than predicting no change. They are those of ideal, clean faces, and can be many times the measured ones, above all on diamond, SiC and nitrides. "}, "run_times": ["structure search with the learned potential PET-MAD and D3 (108 atoms): 137 s on 16 vCPUs (AMD EPYC).", "r²SCAN+rVV10 potentials and edges of a bulk crystal in our DFT code (24 atoms): 7 s on 16 vCPUs (AMD EPYC).", "HSE06 band edges of a bulk crystal in our DFT code (24 atoms): 18 s on 60 vCPUs (AMD EPYC).", "r²SCAN+rVV10 relaxation of a slab in our DFT code, 3 runs (48 to 108 atoms): 34 to 130 s each on 16 vCPUs (AMD EPYC).", "r²SCAN+rVV10 single point of a slab in our DFT code, 3 runs (48 to 108 atoms): 34 to 308 s each on 16 vCPUs (AMD EPYC)."]}